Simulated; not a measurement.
{"property": "local vibrational modes of a defect", "host": "α-quartz SiO₂", "formula": "SiO2", "defect": "F on a site of O paired with Mg on a site of Si", "symbol": "F_O–Mg_Si", "charge": "-1", "space_group_of_the_host": "P3_221", "series": ["Local modes of F on a site of O paired with another defect, in α-quartz SiO₂", "Local modes of F_O–Mg_Si in α-quartz SiO₂, by charge", "Local modes of F_O–Mg_Si(-1) across hosts"], "method": "Every value is calculated by DFT, and not measured, in the plane-wave PAW program VASP 6.6.1, and is in the meta-GGA r²SCAN unless it's under another method's name. The cell has 72 sites, on the lattice of r²SCAN in our DFT code, with one mean-value k-point, a cutoff of 500 eV and the PAW files F_GW_new, Mg, O_GW_new and Si. Its charge has a uniform background, and its forces no correction for that. Each run began with a rough one in PBEsol, from neutral atoms, whose mismatch in charge can set off a BRMIX warning there. The form and spin that it starts from were the lowest at this charge in HSE06, in a search of many sites, shapes and spins in our DFT code, on an earlier build, in which this charge is stable for some Fermi levels. That leaves out states whose carrier spreads into the host's bands. Such a search misses a lower form in about 4% of cases. r²SCAN relaxed that start, and moved the light atom (F#1) by ±0.02 Å along three axes. The other force constants began as the perfect supercell's in r²SCAN, with guessed springs for new bonds. Those that a local mode needs were then calculated, by further moves along it, until at least 95% of it lay along calculated moves. That analysis is by our own code. To compare methods, the screened hybrid HSE06 and the GGAs PBEsol and RPBE were each set to relax the defect in that cell, and to move one light atom there along its stiffest axis. All keep that one lattice. Each method's own would change its values. There is no dispersion term, spin–orbit coupling, temperature or zero-point expansion of the lattice.", "lab_check": "For modes of heavier atoms, r²SCAN passed a check against 45 measured lines in semiconductors, with none in an oxide. It found no mode for one. Its harmonic values of the rest were 2.0% off on average and 9% at worst, and its changes between defects in one host were 8% off, with the right sign in 269 of the 270 that were over 3%. HSE06 was about 2% off, and PBEsol and RPBE 3 to 4% too low. Over both H and heavier atoms, 45 isotope shifts were 4.6% off. Most of the measured lines were read in abstracts, reviews and tables, and no mode in a gap of the host's bands was among them.", "known_error": "In 95 defects in oxides, nitrides and other crystals with wide gaps, a cell of about twice this size changed local modes by 0.5% on average and 2.6% at most, but for one that relaxed otherwise. A 2×2×2 k-mesh changed those of about 120 defects by 0.2% on average and 3% at most. Harder PAW files at 950 eV changed 115 defects' modes by 0.5% on average and 7% at most. Moving every atom changed three defects' by at most 0.2%. A mode near a band's edge can count as local in one cell and not in another, and one can be missed if it's weakly localised, above all in a gap, or if it lies mostly on a displaced neighbour. Under 1,000 cm⁻¹ HSE06's values, which come from its forces, are now and then rough. ", "definitions": "A local mode here lies outside the perfect crystal's phonon bands (over 1% above their top, or in a gap and 2.5% clear of them), and has at least 30% of its kinetic energy on the light atoms and their neighbours. The defect's other atoms may have modes of their own, which are given apart, and only where they were calculated and lie over 2% above the bands. The point group is that of the atoms within about 3 Å of the defect, to 0.05 Å. Modes that it makes degenerate are given as one, at their mean, since the cell's shape and its k-points can split them, and can lower the point group too. Wavenumbers are harmonic unless they're called anharmonic, and are for each element's commonest isotope. Whether a mode shows in infrared absorption or Raman scattering isn't calculated. A light atom's force constants and own wavenumbers are with every other atom held, along its three principal axes, and aren't lines of a spectrum. Its quartiles are those of the wavenumbers among which its kinetic energy along that axis is shared once all atoms move. Inside the host's bands these are rough, since they rest mostly on the perfect crystal's force constants, and are no sharp lines. A small v is a vacancy.", "structure_in_r²SCAN": {"shape": "One Mg lies on a 4-fold site of Si, with 3 O at 1.84 to 1.86 Å and 1 F at 2.05 Å. One F lies on a 2-fold site of O, with 1 Si at 1.61 Å and 1 Mg at 2.05 Å. Those two atoms are 2.05 Å apart.", "point_group": "C1", "atoms_Å": {"F#1": "0.000 0.000 0.000", "Si#2": "-1.490 0.265 0.550", "Mg#3": "1.188 0.741 -1.502"}, "largest_force_left_eV/Å": 0.008}, "electrons_in_r²SCAN": {"net_spin_μB": 0, "least_gap_within_one_spin_at_the_k_point_eV": 6.01, "energies_of_other_net_spins_above_it_unrelaxed_eV": {"2 μB": 6.43}}, "top_of_the_host's_phonon_bands_in_r²SCAN": "1226 cm⁻¹, from the force constants of a perfect cell of 144 sites. Those lack the long-range field of the longest longitudinal optical waves, which may lie higher, or in a gap. Without that field a gap among the optical bands can also close, and a mode in it then isn't listed.", "local_modes": "In r²SCAN none was found about F#1, whose motion is shared among the host's own modes, or only weakly localised.", "light_atoms_in_r²SCAN": [{"atom": "F#1", "neighbours_Å": {"Si#2": 1.61, "Mg#3": 2.053}, "angle_between_them_°": 137, "principal_axes": [{"axis": "-0.91 0.13 0.39", "force_constant_eV/Å²": 31.7, "own_wavenumber_cm⁻¹": 674, "quartiles_cm⁻¹": [390, 730, 860]}, {"axis": "0.21 -0.67 0.71", "force_constant_eV/Å²": 5.53, "own_wavenumber_cm⁻¹": 281, "quartiles_cm⁻¹": [190, 280, 320]}, {"axis": "0.35 0.73 0.58", "force_constant_eV/Å²": 3.59, "own_wavenumber_cm⁻¹": 227, "quartiles_cm⁻¹": [110, 180, 270]}]}], "own_wavenumber_of_F#1_along_its_stiffest_axis": {"by_method_cm⁻¹": {"r²SCAN": 674, "HSE06": 681, "PBEsol": 654, "RPBE": 646}, "methods'_range_as_%_of_their_mean": 5.4}, "bonds_by_method_Å": {"F#1–Si#2": {"r²SCAN": 1.61, "HSE06": 1.604, "PBEsol": 1.619, "RPBE": 1.627}}, "host_crystal": {"primitive_cell_Å": ["4.9192 0.0000 0.0000", "-2.4596 4.2602 0.0000", "0.0000 0.0000 5.4160"], "supercell_matrices": {"72 sites": [[-1, -2, -1], [1, 2, -1], [2, 0, -1]]}}, "run_times": ["r²SCAN relaxation, force constants and local modes, in VASP, in the small cell (72 atoms): 1,836 s on 16 vCPUs (AMD EPYC).", "HSE06 relaxation and displacements, in VASP, in the small cell (72 atoms): 2,287 s on 16 vCPUs (AMD EPYC).", "PBEsol relaxation and displacements, in VASP, in the small cell (72 atoms): 511 s on 16 vCPUs (AMD EPYC).", "RPBE relaxation and displacements, in VASP, in the small cell (72 atoms): 429 s on 16 vCPUs (AMD EPYC).", "r²SCAN single point at another spin, in VASP, in the small cell (72 atoms): 455 s on 16 vCPUs (AMD EPYC)."]}